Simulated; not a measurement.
{"property": "segregation of a dopant, solute or vacancy to a planar fault", "host": "Cu", "host_structure": "fcc", "fault": "coherent twin boundary on (1 1 1)", "guest": "interstitial He", "series": ["Interstitials at the coherent twin boundary on (1 1 1) in fcc Cu"], "definition": "A segregation energy is that of the cell with the guest at a site, less that with it at the reference, 7.7 Å from the fault's middle. A negative one means that the fault binds the guest.", "method": "r²SCAN, with plane waves and PAW, in a fixed periodic cell of 192 sites, in which the faults lie 17 Å apart and the guest 8.8 Å from its images. The learned potential PET-MAD, which knows no charge, relaxed 12 starts, in the empty spheres near the fault and far from it. r²SCAN relaxed every atom from 6 starts, among them the potential's lowest forms, keeping each start's symmetry. The plane waves faded out smoothly about a cutoff of 450 eV, with Gaussian smearing of 0.2 eV, and energies are taken to zero width. It was relaxed on 4×4×1 k-points, and its energy is on 7×7×2. The DFT code's search for lower electronic states ran on each final structure, on the coarser mesh, and included magnetic ones. PBEsol and RPBE repeated the main sites as single points on r²SCAN's structures, at 360 and 360 eV. The structures were scaled by 0.997 for PBEsol and 1.027 for RPBE, which brings the pure host to that functional's own volume. There is no spin–orbit coupling, and no vibration or temperature. Neighbours are listed out to 3.08 Å, or to 1.22 times the nearest one's distance if that is more.", "known_errors": "These segregation energies haven't been checked against measurements. Wider or longer cells, or denser k-meshes, moved the energies of ten substitutional solutes in nonmagnetic elemental metals by 0.005 eV (5%) on average, and at most by 0.02. Larger cells weren't tried in compounds. A search with three times the starts and no symmetry changed one of 13 cases drawn at random, none of them an interstitial, by over 0.01 eV. That was Ni in TiN, by 0.06, which can leave its site in several directions. A metal's expansion is an estimate, corrected by the finer mesh's stress and a guessed stiffness, and can differ by 0.05 Å from its relaxed structure's.", "segregation_energy_on_the_lowest_site_found_in_the_fault's_own_layers_eV": {"r2SCAN": -0.036, "PBEsol": -0.036, "RPBE": -0.031}, "agreement": "The methods agree on the sign. They span 0.005, or 15% of their mean size.", "sites": [{"height_ang": 0.67, "segregation_energy_eV": {"r2SCAN": -0.002}, "r2SCAN": {"neighbours_ang": "1 Cu at 1.779, 3 Cu at 1.895, 1 Cu at 2.762, 6 Cu at 2.890, 3 Cu at 2.982", "bader_charge_e": -0.11, "segregation_on_the_coarser_mesh_eV": -0.007}}, {"height_ang": -1.44, "segregation_energy_eV": {"r2SCAN": -0.036, "PBEsol": -0.036, "RPBE": -0.031}, "r2SCAN": {"neighbours_ang": "1 Cu at 1.804, 3 Cu at 1.876, 6 Cu at 2.911, 3 Cu at 2.963", "bader_charge_e": -0.11, "segregation_on_the_coarser_mesh_eV": -0.038}}, {"height_ang": -2.66, "segregation_energy_eV": {"r2SCAN": -0.01}, "r2SCAN": {"neighbours_ang": "1 Cu at 1.820, 3 Cu at 1.866, 6 Cu at 2.926, 3 Cu at 2.960, 3 Cu at 3.061", "bader_charge_e": -0.11, "segregation_on_the_coarser_mesh_eV": -0.013}}, {"height_ang": -4.75, "segregation_energy_eV": {"r2SCAN": 0.006}, "r2SCAN": {"neighbours_ang": "1 Cu at 1.807, 3 Cu at 1.872, 6 Cu at 2.915, 3 Cu at 2.963, 3 Cu at 3.083", "bader_charge_e": -0.11, "segregation_on_the_coarser_mesh_eV": -0.001}}, {"height_ang": -7.22, "segregation_energy_eV": {"r2SCAN": 0.063}, "r2SCAN": {"neighbours_ang": "3 Cu at 1.993, 3 Cu at 1.998, 4 Cu at 3.081, 2 Cu at 3.084", "bader_charge_e": -0.12, "segregation_on_the_coarser_mesh_eV": 0.066}}, {"height_ang": -7.65, "role": "the reference", "stands_at_eV": 0.0, "r2SCAN": {"neighbours_ang": "1 Cu at 1.809, 3 Cu at 1.871, 6 Cu at 2.916, 3 Cu at 2.962, 3 Cu at 3.081", "bader_charge_e": -0.11}}], "relaxation_volume_at_the_reference_from_the_cell's_pressure_r2SCAN_ang3": 10.9, "clean_fault_r2SCAN": {"energy_mJ_per_m2": 24.3, "expansion_along_the_normal_ang": 0.01, "volume_for_each_site_ang3": 11.43}, "perfect_crystal_r2SCAN": {"space_group": "Fm-3m (225)", "unstrained_cell_to_which_the_indices_refer": {"a_ang": 3.576, "b_ang": 3.576, "c_ang": 3.576, "alpha": 90.0, "beta": 90.0, "gamma": 90.0}, "bulk_modulus_at_fixed_shape_and_sites_GPa": 162}, "structures_r2SCAN": {"about": "The atoms are those nearest the guest, in Å from it, with z along the fault's normal.", "cell_ang": [[7.585, -4.379, 0.0], [0.0, 8.759, 0.0], [0.0, 0.0, 33.043]], "at_a_height_of_-1.44_ang": ["He 0.000 0.000 0.000", "Cu 0.000 0.000 1.804", "Cu -1.480 -0.855 -0.773", "Cu 0.000 1.709 -0.773", "Cu 1.480 -0.855 -0.773", "Cu 1.253 2.195 1.444", "Cu 2.528 -0.012 1.444", "Cu -1.274 -2.183 1.444", "Cu 1.274 -2.183 1.444", "Cu -2.528 -0.012 1.444", "Cu -1.253 2.195 1.444", "Cu 2.505 1.446 -0.639", "Cu 0.000 -2.893 -0.639", "Cu -2.505 1.446 -0.639", "Cu 1.260 0.727 -2.732", "Cu 0.000 -1.455 -2.732", "Cu -1.260 0.727 -2.732", "Cu -1.313 -0.758 3.608", "Cu 0.000 1.516 3.608", "Cu 1.313 -0.758 3.608", "Cu -1.276 3.708 -0.633", "Cu 2.573 -2.959 -0.633", "Cu -2.576 -1.488 -2.784", "Cu 2.576 -1.488 -2.784", "Cu 0.000 2.975 -2.784", "Cu 2.514 1.452 3.516", "Cu 0.000 -2.903 3.516", "Cu -2.514 1.452 3.516", "Cu 3.779 2.182 1.445", "Cu 0.000 -4.364 1.445"], "at_the_reference": ["He 0.000 0.000 0.000", "Cu 0.000 0.000 1.809", "Cu -1.483 0.856 -0.755", "Cu 0.000 -1.712 -0.755", "Cu 1.483 0.856 -0.755", "Cu 1.265 2.188 1.455", "Cu 2.527 0.002 1.455", "Cu -1.262 -2.190 1.455", "Cu 1.262 -2.190 1.455", "Cu -2.527 0.002 1.455", "Cu -1.265 2.188 1.455", "Cu -2.508 -1.448 -0.625", "Cu 2.508 -1.448 -0.625", "Cu 0.000 2.896 -0.625", "Cu -1.260 -0.727 -2.716", "Cu 0.000 1.455 -2.716", "Cu 1.260 -0.727 -2.716", "Cu -1.313 -0.758 3.613", "Cu 0.000 1.516 3.613", "Cu 1.313 -0.758 3.613", "Cu -2.573 2.960 -0.618", "Cu 1.277 -3.708 -0.618", "Cu 2.576 1.487 -2.769", "Cu 0.000 -2.975 -2.769", "Cu -2.576 1.487 -2.769", "Cu 2.520 1.455 3.526", "Cu 0.000 -2.910 3.526", "Cu -2.520 1.455 3.526", "Cu -3.788 -2.187 1.457", "Cu 0.000 4.374 1.457"]}, "run_times": ["r²SCAN relaxation of the perfect crystal, in the DFT code (1 atoms): 12 s on 8 vCPUs (AMD EPYC).", "r²SCAN relaxation of a fault, with single points of it and of the perfect crystal, in the DFT code, in which at least one calculation stopped for want of memory (16 atoms): 551 s on 16 vCPUs (AMD EPYC).", "a search of a guest's sites and forms on the learned potential PET-MAD (192 atoms): 49 s on 16 vCPUs (Intel Xeon).", "r²SCAN runs of the wide cell without a guest, in the DFT code, 2 runs (192 atoms): 60 to 359 s each on 16 vCPUs (AMD EPYC).", "r²SCAN relaxation and single point of a guest at one site, in the DFT code, 5 runs (193 atoms): 1,506 to 2,443 s each on 16 vCPUs (AMD EPYC).", "r²SCAN relaxation and single point of a guest at one site, in the DFT code (193 atoms): 1,897 s on 32 vCPUs (AMD EPYC).", "PBEsol search for the perfect crystal's volume, in the DFT code (1 atoms): 4 s on 8 vCPUs (AMD EPYC).", "PBEsol single points on r²SCAN's structures, in the DFT code, 2 runs (193 atoms): 880 to 1,098 s each on 16 vCPUs (AMD EPYC).", "RPBE search for the perfect crystal's volume, in the DFT code (1 atoms): 6 s on 8 vCPUs (AMD EPYC).", "RPBE single points on r²SCAN's structures, in the DFT code, 2 runs (193 atoms): 716 to 1,004 s each on 16 vCPUs (AMD EPYC)."]}